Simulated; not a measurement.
{"film": "amorphous InGaZnO₄ (cooled at 270 K/ps)", "defect": "a doubly ionised oxygen vacancy", "series": "Oxygen vacancies in whole cells of amorphous In–Ga–Zn oxides, from film to film", "method": "Plane-wave PAW DFT in our DFT code, at the one k-point (¼, ¼, ¼) and at the film's own fixed lattice. r²SCAN found the structures, with the middle of a smooth cutoff at 330 eV in the searches and then at 540 eV. HSE06, DD-PBE0 and HISS are single points at those structures, at 510 eV. DD-PBE0 has 1/ε∞ = 0.279 of exact exchange, by the film's calculated ε∞, and HISS is a double range-separated hybrid. An even number of electrons was relaxed without spin, and then tested for a lower magnetic state in r²SCAN, but not in the hybrids. \"HSE06, relaxed\" has each structure converged again in HSE06. The search alone was at the k-point (½, ½, ½). A site is named by the metals about its O in the perfect film. A vacancy's site is the O's place that is left over when all O are matched to those by the least movement. The vacancy was relaxed at every O, and again with each near O halfway into it. Further starts came from a learned potential, which relaxed nine hard shakes at every O, and annealed the 16 lowest sites for 16 ps at up to 900 K. The neutral vacancy was relaxed at every O and about the lowest ionised forms, with metals drawn together, but had no anneal of its own, which may raise the level. A neutral form counts only if it keeps its electrons, though one that gives them to the conduction band may lie lower. A minimum or a hop wasn't kept if its atoms that move over 0.5 Å (16 or more, for a neutral form) form a chain across the cell, and so join their own images. A glass can relax for good when it's disturbed. So at low or limiting minima the defect was undone and the film relaxed, and any gain of over 0.05 eV was added back there, and at each minimum that is nearer to that film than to the first. That test can miss a gain, so a low site may still owe some of its depth to one. It can also find a gain that a form hadn't taken, which puts that form too high. A vacancy's O was put back in its own place and in other holes, 24 of them for the lowest sites. Hops between those minima were then tried in rounds, the likeliest to carry the flow first, by nudged elastic bands, and each saddle was converged and relaxed down both sides. It gets the lesser of their gains, and lies no lower than either. A converged elastic band also joins its own ends, at its top, and a low one that failed to was run longer, with twice the images. A band can step over a narrow saddle or a gain, or pass through a minimum or a hop that spans the cell, and so may join its ends too low. A minimum's chain across the cell was counted from the first film. But once the search had ended, up to two refused minima of charge +2 were tested further, if they lay over 0.05 eV under the lowest and had no chain as counted from a film that had relaxed for good. Each was kept if it stayed that low after more tests for a gain, and also after allowing for its change against plain vacancies in a cell four times as large. A gain that those tests found was also added back at any kept minimum that is nearer to its film than to every earlier one. The long-range barrier is the top of the lowest way that was found from a site to its own periodic image, over the cell's lowest site, without the zero-point energy. The diffusivity D is that of one defect in equilibrium on the whole periodic network, as the mean of three axes. The search aims at the lowest way in any direction, so D is often that of one channel, which repeats from cell to cell. Rates are from harmonic transition-state theory with quantum modes and no thermal expansion, times Skodje and Truhlar's tunnelling factor for a parabolic barrier. A prefactor is one saddle's rate divided by exp(−barrier/kT), so it includes the zero-point energy, which the barrier leaves out. Every method's rate has r²SCAN's prefactor, in which any other mode within 15 cm⁻¹ of zero counts as 15. The modes are the whole cell's, at the search's settings. A site's share of the time includes its vibrations' free energy, and a rate from the lowest site counts only for that site's share. Only the sites and saddles that matter most were converged at 540 eV, and have their own hybrids and modes. The rest keep the search's energies, moved as those moved on average, though a hybrid can reorder them by a few tenths of an eV. A linear fit of ours, of the hybrids' energies to interatomic distances, then picked any further minima of charge +2 that a hybrid might put under the lowest, and up to three of those were converged too. One was passed over if it lay in another relaxed film, or if its own or a neighbour's undoing showed a gain in r²SCAN, or by that fit one of over half its depth in a hybrid. No value is the fit's. It also picked saddles to converge, where their assumed heights made a hybrid's way across seem too low or too high. A step's free energy is never taken as lower than that of either end. Where unconverged minima more than halved D in that way, the weightiest were converged too. A missed hop would make D too low, and a missed deeper site too high. A real film also has rarer and deeper sites than one cell, and other defects that trap, so fewer defects should move more slowly there. A formation energy has the Fermi level at the same method's conduction edge, with the atoms at rest, counts O from ½O₂ and H from ½H₂, and has Kumagai and Oba's correction for a charge's images, as the mean over the cell's converged structures at that charge. The level is the Fermi level at which the lowest forms that were found at the two charges tie, wherever they lie in the cell. It's counted from that edge, so one in the gap is negative. D is the vacancy's, as the net flow of O that it carries, and not a tracer's. D at the edge is for the Fermi level at the conduction edge, if the ionised vacancy freely becomes the cell's lowest neutral one, which is assumed not to move. That one's hops would raise it, and a lower neutral form would lower it. It leaves out the charge +1, and the change in vibrations between those two. In, Ga and Zn count as bonded to O within 2.65, 2.35 and 2.5 Å, and to H within 2.45, 2.2 and 2.25. A bond to O is broken or made if it passes that by 0.15 Å on both sides.", "film's_making": "The film is modelled by 8 cubic, periodic and stoichiometric cells of 168 atoms, with no surface and no hydrogen of their own. A learned potential cooled each from a melt, at 270 K/ps from 1,900 to 700 K, at no pressure. r²SCAN relaxed the cells to zero pressure, though a cube keeps a shear stress of about 1 GPa, and aged them: it put a vacancy (neutral, and +2) or a proton at each O, or a hydride beside each metal atom, relaxed, undid that and relaxed again, and kept any form that was over 0.04 eV lower with no O–O or metal–metal bond. A wider search can still find lower ones. A sputtered or ALD film isn't made so, and its structure may differ.", "known_errors": "An ionised vacancy's change fills much of so small a cell, so one cell's figures are rough. In six cells of different compositions, r²SCAN's search went on with more starts at every O, about 65% more hops and a longer anneal at 1,000 K. That found a lower way across in three, by 0.10 to 0.32 eV, and moved the barrier by 0.13 eV (root mean square; 9%) and D at 300 °C by 0.9 of a decade. In 12 cells the lowest site and the two weightiest saddles were converged again in a cell eight times as large, in r²SCAN at the lower cutoff and with no new search. The heights of 19 saddles moved by 0.27 eV (root mean square; 19% of the mean barrier), and by up to 0.8, while 5 didn't converge. None of those cells was of lowered density. A minimum that is nearer to several relaxed films than to the first takes the greatest of their gains, which may be too much. At the search's own sites every method takes r²SCAN's gain, which the lowest has in about a third of the cells. Some of a site's depth in a hybrid may be a gain of the film's that r²SCAN lacks. The remaining tests were of single hops in such films. At the full cutoff and with opposite finite differences, 12 hops' r²SCAN prefactors moved by 0.08 of a decade (root mean square; 20%), but the harmonic approximation itself wasn't tested. At the same structures, 31 r²SCAN barriers differed in VASP by 0.05 eV (root mean square; 6%). Against the RPA at the same structures, 36 barriers of defects with H were on average 12% lower in r²SCAN, and 7 to 8% in HSE06 and DD-PBE0, while HISS's scattered by 12%. For 24 of bare vacancies, the root mean square difference was 5% in HSE06 and DD-PBE0, 10% in r²SCAN and 14% in HISS.", "lab_check": "We found no measured barrier or rate that is known to be this defect's, so these values are unchecked. Models of films' anneals and transistors' drift that were built on like calculations have missed their tests against measurements.", "cell": {"name": "cell 1", "atoms": "In24 Ga24 Zn24 O96", "side_Å": 13.06, "film's_density_g/cm³": 5.75, "defects_per_cm³": "4e+20"}, "search": "709 relaxations and 720 tried hops gave 576 minima and 390 saddles that were kept. Of those, 6 sites and 12 tops were converged at 540 eV and kept, which in r²SCAN at 300 °C have 99% of the defect's time and 85% of the resistance. The main ones are given.", "lowest_sites": [{"site": "O 90 (In2Zn)", "film's_change": {"furthest_move": "Zn by 3.13 Å", "move_over_0.5_Å": "4 Zn, 2 Ga, 7 O and 2 In", "bonds_broken": "2 Ga–O and 7 Zn–O", "bonds_made": "2 In–O, 2 Ga–O and 9 Zn–O"}, "over_the_lowest_eV": {"r²SCAN": 0.0, "HSE06": 0.0, "DD-PBE0": 0.01, "HISS": 0.06, "HSE06, relaxed": 0.01}, "share_of_the_defect's_time_in_r²SCAN": {"100 °C": "42%", "400 °C": "16%"}, "notes": ["Here or in a minimum beside it the film itself has relaxed for good, for which 0.46 eV, from the search, was added to every method's energy."]}, {"site": "O 90 (In2Zn)", "film's_change": {"furthest_move": "Zn by 3.10 Å", "move_over_0.5_Å": "5 Zn, 2 Ga, 2 In and 6 O", "bonds_broken": "2 Ga–O and 7 Zn–O", "bonds_made": "1 In–O, 1 Ga–O and 8 Zn–O"}, "over_the_lowest_eV": {"r²SCAN": 0.04, "HSE06": 0.0, "DD-PBE0": 0.0, "HISS": 0.0, "HSE06, relaxed": 0.0}, "share_of_the_defect's_time_in_r²SCAN": {"100 °C": "5%", "400 °C": "3%"}, "notes": ["Here or in a minimum beside it the film itself has relaxed for good, for which 0.46 eV, from the search, was added to every method's energy."]}, {"site": "O 90 (In2Zn)", "film's_change": {"furthest_move": "Zn by 3.16 Å", "move_over_0.5_Å": "5 Zn, 16 O, 4 In and 3 Ga", "bonds_broken": "6 In–O, 3 Ga–O and 8 Zn–O", "bonds_made": "8 In–O, 2 Ga–O and 10 Zn–O"}, "over_the_lowest_eV": {"r²SCAN": 0.15, "HSE06": 0.23, "DD-PBE0": 0.26, "HISS": 0.35, "HSE06, relaxed": 0.22}, "share_of_the_defect's_time_in_r²SCAN": {"100 °C": "24%", "400 °C": "55%"}, "notes": ["Here or in a minimum beside it the film itself has relaxed for good, for which 0.46 eV, from the search, was added to every method's energy."]}], "lowest_way_across_in_r²SCAN": {"steps": 36, "sites": "O 126 (In2GaZn), O 113 (InGa2Zn), O 97 (InZn3), O 142 (InZn3), O 158 (In2Zn), O 114 (In2Zn), O 80 (In2Ga), O 124 (In3), O 128 (In2Ga), O 133 (InGa2), O 90 (In2Zn), O 140 (Ga2Zn), O 90 (In2Zn), O 166 (InGaZn), O 150 (In3Zn), O 146 (InGaZn2), O 77 (Ga2Zn), O 129 (InGaZn), O 126 (In2GaZn)"}, "limiting_steps": [{"step": "the film rearranges about the defect", "top": "a saddle", "sites": ["In2Zn"], "O_moves_Å": 1.18, "film's_change": {"furthest_move": "O by 1.32 Å", "move_over_0.5_Å": "7 O, 1 In and 1 Zn", "bonds_broken": "1 In–O and 3 Zn–O", "bonds_made": "2 In–O, 1 Ga–O and 4 Zn–O"}, "moving_O's_metals": "Ga at 1.95 Å (5 O), In at 2.06 Å (5 O), In at 2.16 Å (6 O)", "atoms_within_3.5_Å_of_the_moving_O_xyz": "O 0.00 0.00 0.00; Ga -0.09 -1.75 -0.84; In 0.43 1.26 -1.58; In -0.31 -0.42 2.10; Zn -2.55 0.08 0.21; Zn 2.51 -0.43 0.40; O -0.06 -0.76 -2.49; O -1.98 -1.73 -0.26; O 1.78 -1.98 -0.31; O 1.80 0.31 1.97; O -1.77 1.24 1.74; O -0.33 -2.58 1.93; O -1.46 2.97 -0.52; O 2.14 2.33 -1.25; O -1.21 1.76 -2.75", "imaginary_wavenumber_cm⁻¹": 68, "over_the_lowest_site_eV": {"r²SCAN": 1.58, "HSE06": 1.71, "DD-PBE0": 1.79, "HISS": 2.07, "HSE06, relaxed": 1.68}, "prefactor_from_r²SCAN's_lowest_site_THz": {"100 °C": 960.0, "200 °C": 760.0, "300 °C": 670.0, "400 °C": 620.0}, "share_of_the_network's_resistance_in_r²SCAN": {"100 °C": "53%", "400 °C": "70%"}, "sets_the_barrier_in": ["HSE06, relaxed"]}, {"step": "O moves into the vacancy", "top": "a saddle", "sites": ["InGaZn", "In2GaZn"], "O_moves_Å": 2.02, "film's_change": {"furthest_move": "O by 2.02 Å", "move_over_0.5_Å": "4 O and 1 Zn", "bonds_broken": "3 In–O", "bonds_made": "1 In–O"}, "moving_O's_metals": "Ga at 1.81 Å (4 O), Zn at 1.86 Å (4 O)", "atoms_within_3.5_Å_of_the_moving_O_xyz": "O 0.00 0.00 0.00; Ga 1.23 -1.24 0.47; Zn -0.91 1.16 1.13; O 1.60 -1.63 -1.35; Zn -1.86 0.45 -1.99; In 1.95 0.37 -2.05; O -0.01 0.17 -2.88; O -2.60 1.28 -0.42; O -0.30 0.36 2.94; O 2.61 -0.54 1.50; O -1.82 -1.63 -1.86; In -2.29 -2.18 0.17; O 1.24 -2.86 1.34", "imaginary_wavenumber_cm⁻¹": 135, "over_the_lowest_site_eV": {"r²SCAN": 1.52, "HSE06": 1.52, "DD-PBE0": 1.54, "HSE06, relaxed": 1.49}, "prefactor_from_r²SCAN's_lowest_site_THz": {"100 °C": 130.0, "200 °C": 160.0, "300 °C": 190.0, "400 °C": 200.0}, "share_of_the_network's_resistance_in_r²SCAN": {"100 °C": "15%", "400 °C": "2%"}, "sets_the_barrier_in": ["r²SCAN"]}, {"step": "O moves into the vacancy", "top": "a saddle", "sites": ["In2Ga", "InGa2"], "O_moves_Å": 1.54, "film's_change": {"furthest_move": "O by 1.54 Å", "move_over_0.5_Å": "3 O and 1 In", "bonds_broken": "2 In–O", "bonds_made": "3 In–O"}, "moving_O's_metals": "Ga at 1.80 Å (4 O), In at 2.06 Å (5 O)", "atoms_within_3.5_Å_of_the_moving_O_xyz": "O 0.00 0.00 0.00; Ga -1.30 1.25 0.02; In 1.27 -0.74 -1.45; O -2.95 0.30 0.00; O -1.26 2.18 -1.61; In 2.73 0.53 1.28; O -1.59 -2.46 0.93; O 1.03 0.98 -2.76; O 0.88 -2.83 -1.00; O 3.10 -0.24 -0.57; O 1.57 1.94 2.00; Ga -2.77 -1.61 -0.24; O -1.30 2.81 1.07; In -1.03 0.68 -3.06", "imaginary_wavenumber_cm⁻¹": 58, "over_the_lowest_site_eV": {"r²SCAN": 1.43, "HSE06": 1.58, "DD-PBE0": 1.65, "HISS": 1.91, "HSE06, relaxed": 1.6}, "prefactor_from_r²SCAN's_lowest_site_THz": {"100 °C": 39.0, "200 °C": 31.0, "300 °C": 28.0, "400 °C": 26.0}, "share_of_the_network's_resistance_in_r²SCAN": {"100 °C": "7%", "400 °C": "4%"}}, {"step": "O moves into the vacancy", "top": "a saddle", "sites": ["InGa2Zn", "In2Zn"], "O_moves_Å": 1.58, "film's_change": {"furthest_move": "O by 1.58 Å", "move_over_0.5_Å": "3 O and 1 Ga", "bonds_broken": "1 Ga–O and 1 Zn–O", "bonds_made": "1 In–O, 1 Ga–O and 2 Zn–O"}, "moving_O's_metals": "Ga at 1.86 Å (4 O), In at 2.16 Å (6 O), In at 2.26 Å (5 O), Ga at 2.32 Å (5 O)", "atoms_within_3.5_Å_of_the_moving_O_xyz": "O 0.00 0.00 0.00; Ga -0.87 1.29 -1.03; In 2.00 -0.82 0.12; In -1.00 -1.03 1.75; Ga 0.15 1.72 1.55; O 1.97 1.04 1.39; O 0.58 -2.23 1.40; O -1.42 2.27 0.43; O -1.91 0.15 -2.05; Zn -0.49 -0.99 -2.80; O 0.28 2.32 -1.91; O -0.67 0.73 2.87; O -2.86 -0.47 1.05; Zn 2.07 1.77 -2.18; O 3.15 0.37 -1.45", "imaginary_wavenumber_cm⁻¹": 102, "over_the_lowest_site_eV": {"r²SCAN": 1.62, "HSE06": 1.69, "DD-PBE0": 1.72, "HISS": 1.76, "HSE06, relaxed": 1.69}, "prefactor_from_r²SCAN's_lowest_site_THz": {"100 °C": 7.4, "200 °C": 8.5, "300 °C": 9.3, "400 °C": 9.7}, "share_of_the_network's_resistance_in_r²SCAN": {"100 °C": "0%", "400 °C": "1%"}, "sets_the_barrier_in": ["HSE06", "DD-PBE0", "HISS"]}], "long-range_barrier_eV": {"r²SCAN": 1.52, "HSE06": 1.7, "DD-PBE0": 1.72, "HISS": 1.76, "HSE06, relaxed": 1.68}, "its_range_across_methods": {"eV": 0.24, "percent_of_their_mean": 14}, "that_barrier_plus_the_lowest_site's_formation_energy_eV": {"r²SCAN": 3.57, "HSE06": 3.94, "DD-PBE0": 4.8, "HISS": 4.87, "HSE06, relaxed": 3.97}, "plainly_relaxed_vacancies_over_the_lowest_site_in_r²SCAN_eV": {"least": 0.41, "median": 1.43}, "level_(+2/0)_between_the_lowest_forms,_from_the_conduction_edge_eV": {"r²SCAN": 0.35, "HSE06": 0.2, "DD-PBE0": -0.19, "HISS": -0.07, "HSE06, relaxed": 0.17}, "diffusivity": {"100 °C": {"log10_of_D_in_cm²/s": {"r²SCAN": -20.7, "HSE06": -22.3, "DD-PBE0": -23.3, "HISS": -24.8, "HSE06, relaxed": -22.0}, "range_in_decades": 4.1, "log10_of_D_at_the_edge": {"r²SCAN": -20.7, "HSE06": -22.3, "DD-PBE0": -28.0, "HISS": -26.6, "HSE06, relaxed": -22.0}}, "200 °C": {"log10_of_D_in_cm²/s": {"r²SCAN": -16.6, "HSE06": -17.6, "DD-PBE0": -18.3, "HISS": -19.8, "HSE06, relaxed": -17.4}, "range_in_decades": 3.2, "log10_of_D_at_the_edge": {"r²SCAN": -16.6, "HSE06": -17.6, "DD-PBE0": -21.9, "HISS": -21.1, "HSE06, relaxed": -17.4}}, "300 °C": {"log10_of_D_in_cm²/s": {"r²SCAN": -13.9}, "range_in_decades": 2.6, "log10_of_D_at_the_edge": {"r²SCAN": -13.9}}, "400 °C": {"log10_of_D_in_cm²/s": {"r²SCAN": -12.0, "HSE06": -12.5, "DD-PBE0": -12.9, "HISS": -14.1, "HSE06, relaxed": -12.3}, "range_in_decades": 2.1, "log10_of_D_at_the_edge": {"r²SCAN": -12.0, "HSE06": -12.5, "HISS": -14.9, "HSE06, relaxed": -12.3}}}, "Arrhenius_fit_of_D": {"activation_energy_eV": {"r²SCAN": 1.46, "HSE06": 1.64, "DD-PBE0": 1.73, "HISS": 1.78, "HSE06, relaxed": 1.61}, "log10_of_D0_in_cm²/s": {"r²SCAN": -1.0, "HSE06": -0.2, "DD-PBE0": 0.0, "HISS": -0.7, "HSE06, relaxed": -0.2}}, "notes": ["The defect was undone at 88 minima of charge +2, and gains of up to 0.46 eV were added back at 8 of all 576. Without that, r²SCAN's barrier in the search would be 1.98 eV and not 1.51.", "At 1 of the converged sites and tops the run in relaxed HSE06 failed or moved away, so the HSE06 single point stands in, plus the others' mean change on relaxing."], "run_times": ["rough r²SCAN relaxations of a search, in our DFT code (168 atoms): 32 s on 4 vCPUs (AMD EPYC).", "rough r²SCAN searches for saddles, from guesses or nudged elastic bands, with their descents, in our DFT code, 197 runs (167 atoms): 17 to 153 s each on one H200.", "rough r²SCAN searches for saddles, from guesses or nudged elastic bands, with their descents, in our DFT code, 43 runs (167 atoms): 30 to 118 s each on one H100.", "rough r²SCAN relaxations of a search, in our DFT code, 312 runs (168 atoms): 8 to 41 s each on one H200.", "rough r²SCAN relaxations of a search, in our DFT code, 70 runs (168 atoms): 8 to 34 s each on one H100.", "r²SCAN relaxation and single point, in our DFT code, 6 runs (167 atoms): 12 to 14 s each on one H200.", "single points in HSE06, DD-PBE0, HISS, with the search for lower states, in our DFT code, 3 runs (167 atoms): 42 to 52 s each on one H100.", "HSE06 relaxation and single point, in our DFT code, 6 runs (167 atoms): 20 to 23 s each on one H200.", "the whole cell's rough r²SCAN force constants, by finite differences, in our DFT code, 17 runs (167 atoms): 114 to 251 s each on one H200.", "single points in HSE06, DD-PBE0, HISS, with the search for lower states, in our DFT code, 15 runs (167 atoms): 37 to 78 s each on one H200.", "r²SCAN saddle search and single point, in our DFT code, 11 runs (167 atoms): 13 to 25 s each on one H200.", "HSE06 saddle search and single point, in our DFT code, 9 runs (167 atoms): 27 to 60 s each on one H200.", "HSE06 saddle search and single point, in our DFT code, 2 runs (167 atoms): 28 to 29 s each on one H100.", "the molecule O₂ in each method, in our DFT code (2 atoms): 69 s on one H200.", "r²SCAN saddle search and single point, in our DFT code (167 atoms): 315 s on 8 vCPUs (Intel Xeon).", "the whole cell's rough r²SCAN force constants, by finite differences, in our DFT code (167 atoms): 135 s on one H100."]}